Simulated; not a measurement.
{"subject": "Diffusion of the Co interstitial along the coincidence interface of B20 CoSi(001) with N-terminated TiN(111)", "series": ["Interstitials diffusing along the coincidence interface of B20 CoSi(001) with N-terminated TiN(111), in which the moving element changes", "Diffusion of the Co interstitial along interfaces of CoSi (B20), in which the liner or cap changes"], "method": "Plane-wave PAW r²SCAN, at a cutoff of 510 eV, with no spin–orbit coupling, zero-point energy, tunnelling or entropy. The periodic cell has 249 sites and one defect, 8.8 Å from its images. Its size is fixed, as are the atoms at its second interface, 13.5 Å away through the CoSi and 8.8 Å on the other side. The perfect crystal's cell has 128 sites, and meshes that are about as dense. The perfect crystal's lowest form was also relaxed in r²SCAN in a cell of 432 sites. That changes its lowest energy by -0.11 eV in r²SCAN, and the segregation energies count from there. PBEsol and RPBE take r²SCAN's change. The perfect crystal's barriers are still the smaller cell's. A learned potential proposed the defect's forms and the hops between them, some of several atoms at once, from 4.5 Å into the CoSi, where heights are negative, to 1.0 Å beyond the interface. An optimiser of ours then relaxed on r²SCAN's forces the forms that might be lowest, and the forms and saddles of the lowest routes, aiming at 0.03 eV/Å, on 3 k-points and with a Gaussian smearing of 0.25 eV. Those runs had no spin. Hops in which atoms pass from site to site in a ring round the cell, or that take an antisite about half its width from the rest of the defect, were left out. Each relaxed hop was traced from end to end, in steps that move no atom by more than about 1 Å, so a short one may have no points but its ends and its top. No frequencies were calculated. Each energy is a single point on 24 k-points, with a search for lower electronic states, extrapolated from a smearing of 0.15 eV. There the program solves a few k-points and interpolates to the rest, and the search's trials take a coarser mesh. The other methods are such single points on r²SCAN's deciding structures, on 24 k-points, scaled to their own volume of CoSi: PBEsol (480 eV, lengths × 1.0007) and RPBE (480 eV, lengths × 1.0174). Lengths, charges and moments are r²SCAN's. A route is a chain of hops that carries the defect on without end, at least partly along the named direction, and its migration barrier is its highest point over that defect's lowest form. Forms with Co on the other element's site, beside an extra atom of that, were sought too, and a barrier counts from one if it's lowest. Hops to them weren't sought systematically, though any that turned up count, and that atom wasn't followed away. The clean interface has the crystal's composition, and a strongly bound defect may mean that a real one doesn't. Each migration barrier counts from the lowest state in its own cell, so where the interface binds the mover it can have a higher one than the crystal and still carry more.", "known_errors": "In random cases without a gap, a second search, twice as hard and on another potential, changed the easiest direction's value by 0.03 eV on average (2% of the mean value), and by over 0.1 eV in 4 of 32, and the other direction's by 0.02 eV on average (1% of the mean value), and by over 0.1 eV in 3 of 32. In tests, mostly of metals' grain boundaries, a new search in a cell of about twice the area changed the easiest direction's value by 0.15 eV on average (8% of the mean value), and by over 0.1 eV in 7 of 12, and the other direction's by 0.13 eV on average (6% of the mean value), and by over 0.1 eV in 3 of 11. One ordered boundary or interface at 0 K isn't a real one, which is more disordered and has many routes. ", "lab_check": "This sort missed its lab check, of activation energies along wires' interfaces. Differences between liners or caps were off by 0.39 eV, or 128% of their measured size. Real liners and caps are often amorphous, and ours are crystals.", "clean_interface": {"method": "r²SCAN", "surface_cells_of_wire_and_partner": [6, 15], "angle_between_their_shortest_lattice_vectors_deg": 0.0, "wire_strain_percent": 0, "partner_principal_strains_percent": [1.5, -2.4], "wire_thickness_A": 13.5, "partner_thickness_A": 8.8, "wire_atoms_in_a_full_layer": 24, "wire_atoms_added_at_the_interface": 0, "wires_outer_layers": [{"atoms": 24, "spacing_from_the_partners_first_layer_A": 2.03}], "pairs_across_the_interface": {"Co-N": {"shortest_A": 1.83, "within_2.36_A": {"pairs_per_nm2": 7.8, "mean_A": 1.98}}, "Co-Ti": {"shortest_A": 2.67, "within_3.43_A": {"pairs_per_nm2": 9.5, "mean_A": 3.05}}, "Si-N": {"shortest_A": 1.73, "within_2.18_A": {"pairs_per_nm2": 6.9, "mean_A": 1.8}}, "Si-Ti": {"shortest_A": 2.82, "within_3.25_A": {"pairs_per_nm2": 9.5, "mean_A": 3.06}}}, "work_of_separation_J_m2": 1.67, "work_of_adhesion_against_a_perfect_face_J_m2": 1.67, "work_of_parting_one_layer_within_the_wire_J_m2": 3.31, "doubts": ["Some of these results are doubtful; see the notes after them."], "found_by": "learned potentials' searches over translations and the number of the wire's formula units, with the lowest forms relaxed in r²SCAN. The orientation and termination were chosen, and the interface was kept sharp.", "notes_on_the_results": {"doubts": ["It has an electronic state 0.53 eV a cell below the one in which it was relaxed."]}}, "doubts": ["Some of these results are doubtful; see the notes after them."], "in_the_perfect_crystal": [{"defect": "the Co interstitial", "searched": {"PET-OMAT": {"starts": 89, "forms": 2, "paths": 175}, "r²SCAN": {"forms": 2, "paths": 5}}, "forms": [{"form": "A", "atoms_between_sites": ["Co"], "Co_atom_farthest_off_a_site": {"neighbours_A": {"Si": [1.99, 1.99, 1.99], "Co": [2.16]}, "next_atom_beyond_those_A": 2.4, "Voronoi_volume_A3": 8.8, "from_the_nearest_Co_site_A": 1.89, "Bader_charge_e": -1.74, "moment_muB": 0.82}, "host_atoms_well_off_their_sites": 1, "over_the_lowest_form_eV": {"r²SCAN": 0.0}}, {"form": "B", "atoms_between_sites": ["Co"], "Co_atom_farthest_off_a_site": {"neighbours_A": {"Si": [1.96, 2.08, 2.08], "Co": [2.15, 2.17]}, "next_atom_beyond_those_A": 2.41, "Voronoi_volume_A3": 9.0, "from_the_nearest_Co_site_A": 1.84, "Bader_charge_e": -1.32, "moment_muB": 0.7}, "host_atoms_well_off_their_sites": 1, "over_the_lowest_form_eV": {"r²SCAN": 0.6}}], "main_hops": [{"hop": 1, "between_forms": ["B", "A"], "atoms_that_move_A": [["Si", 0.67]], "Si_at_the_top": {"neighbours_A": {"Co": [1.96, 2.11, 2.26, 2.26, 2.35, 2.41], "Si": [2.3, 2.36]}, "next_atom_beyond_those_A": 2.84, "Voronoi_volume_A3": 9.6, "Bader_charge_e": 0.88, "moment_muB": -0.01}, "top": "Its higher end, as no barrier was found between the two.", "top_over_its_two_ends_eV": {"r²SCAN": [0.0, 0.6]}, "top_over_the_lowest_form_eV": {"r²SCAN": 0.6}}, {"hop": 2, "between_forms": ["A", "B"], "atoms_that_move_A": [["Co", 2.64]], "Co_at_the_top": {"neighbours_A": {"Si": [1.97, 2.16, 2.3, 2.51], "Co": [2.11, 2.23, 2.49, 2.52]}, "next_atom_beyond_those_A": 2.81, "Voronoi_volume_A3": 9.8, "moment_muB": 0.98}, "top_over_its_two_ends_eV": {"r²SCAN": [1.4, 0.8]}, "top_over_the_lowest_form_eV": {"r²SCAN": 1.4}}], "lowest_route_in_any_direction": {"hops_in_a_repeat": 6, "repeat_A": 6.19, "highest_hop": 2, "migration_barrier_eV": {"r²SCAN": 1.4, "PBEsol": 1.29, "RPBE": 1.22}}}], "at_the_interface": [{"defect": "the Co interstitial", "searched": {"PET-OMAT": {"starts": 396, "forms": 59, "paths": 1097}, "r²SCAN": {"forms": 17, "paths": 9, "further_tops_looked_at": 11}}, "forms": [{"form": "A", "atoms_between_sites": ["Co"], "Co_atom_farthest_off_a_site": {"height_A": 0.11, "neighbours_A": {"N": [1.86, 1.87, 1.95], "Si": [2.15]}, "next_atom_beyond_those_A": 2.38, "Voronoi_volume_A3": 8.8, "from_the_nearest_Co_site_A": 2.28, "Bader_charge_e": 0.15, "moment_muB": -0.06}, "host_atoms_well_off_their_sites": 1, "over_the_lowest_form_eV": {"r²SCAN": 0.0}}, {"form": "B", "atoms_between_sites": ["Co"], "Co_atom_farthest_off_a_site": {"height_A": 0.06, "neighbours_A": {"N": [1.86, 1.96, 2.01], "Si": [2.14, 2.3]}, "next_atom_beyond_those_A": 2.43, "Voronoi_volume_A3": 8.9, "from_the_nearest_Co_site_A": 2.33, "Bader_charge_e": -0.03, "moment_muB": 0.31}, "host_atoms_well_off_their_sites": 1, "over_the_lowest_form_eV": {"r²SCAN": 0.3}}, {"form": "C", "atoms_between_sites": ["Co"], "Co_atom_farthest_off_a_site": {"height_A": 0.1, "neighbours_A": {"N": [1.86, 1.89, 1.92]}, "next_atom_beyond_those_A": 2.2, "Voronoi_volume_A3": 9.0, "from_the_nearest_Co_site_A": 2.17, "Bader_charge_e": 0.21, "moment_muB": 0.48}, "host_atoms_well_off_their_sites": 1, "over_the_lowest_form_eV": {"r²SCAN": 0.37}}, {"form": "D", "atoms_between_sites": ["Co", "Si"], "Co_atom_farthest_off_a_site": {"height_A": 0.08, "neighbours_A": {"N": [1.87, 1.9, 2.04], "Si": [2.16, 2.21]}, "next_atom_beyond_those_A": 2.44, "Voronoi_volume_A3": 8.9, "from_the_nearest_Co_site_A": 1.96, "Bader_charge_e": -0.05, "moment_muB": 0.52}, "host_atoms_well_off_their_sites": 2, "over_the_lowest_form_eV": {"r²SCAN": 0.57}}, {"form": "E", "atoms_between_sites": ["Co", "Co"], "Co_atom_farthest_off_a_site": {"height_A": 0.03, "neighbours_A": {"N": [1.84, 1.93, 2.06], "Si": [2.13, 2.3]}, "next_atom_beyond_those_A": 2.44, "Voronoi_volume_A3": 9.3, "from_the_nearest_Co_site_A": 2.31, "Bader_charge_e": -0.01, "moment_muB": -0.15}, "host_atoms_well_off_their_sites": 2, "over_the_lowest_form_eV": {"r²SCAN": 0.6}}, {"form": "F", "atoms_between_sites": ["Co", "Si"], "Co_atom_farthest_off_a_site": {"height_A": 0.16, "neighbours_A": {"N": [1.86, 1.87, 1.98]}, "next_atom_beyond_those_A": 2.29, "Voronoi_volume_A3": 8.6, "from_the_nearest_Co_site_A": 2.11, "Bader_charge_e": 0.37, "moment_muB": 0.98}, "host_atoms_well_off_their_sites": 1, "over_the_lowest_form_eV": {"r²SCAN": 0.69}}, {"form": "G", "atoms_between_sites": ["Co", "Si", "Si"], "Co_atom_farthest_off_a_site": {"height_A": 0.11, "neighbours_A": {"N": [1.83, 1.87, 2.03]}, "next_atom_beyond_those_A": 2.25, "Voronoi_volume_A3": 9.2, "from_the_nearest_Co_site_A": 2.06, "Bader_charge_e": 0.43, "moment_muB": 1.17}, "host_atoms_well_off_their_sites": 2, "over_the_lowest_form_eV": {"r²SCAN": 0.75}}, {"form": "H", "atoms_between_sites": ["Co"], "Co_atom_farthest_off_a_site": {"height_A": -1.92, "neighbours_A": {"Si": [2.09, 2.2, 2.31, 2.48], "Co": [2.24, 2.26, 2.62, 2.64]}, "next_atom_beyond_those_A": 2.83, "Voronoi_volume_A3": 10.7, "from_the_nearest_Co_site_A": 1.75, "Bader_charge_e": -0.75, "moment_muB": 0.87}, "host_atoms_well_off_their_sites": 1, "over_the_lowest_form_eV": {"r²SCAN": 0.75}}, {"form": "I", "atoms_between_sites": ["Co"], "Co_atom_farthest_off_a_site": {"height_A": -0.07, "neighbours_A": {"N": [1.77, 1.95], "Si": [2.15, 2.21], "Co": [2.26], "Ti": [2.37]}, "next_atom_beyond_those_A": 2.64, "Voronoi_volume_A3": 9.3, "from_the_nearest_Co_site_A": 1.82, "Bader_charge_e": -0.12, "moment_muB": 0.51}, "host_atoms_well_off_their_sites": 1, "over_the_lowest_form_eV": {"r²SCAN": 1.41}}, {"form": "J", "atoms_between_sites": ["Co"], "Co_atom_farthest_off_a_site": {"height_A": -0.13, "neighbours_A": {"N": [1.85, 1.98, 2.04], "Si": [2.07, 2.29], "Ti": [2.28]}, "next_atom_beyond_those_A": 2.48, "Voronoi_volume_A3": 8.6, "from_the_nearest_Co_site_A": 2.34, "Bader_charge_e": 0.06, "moment_muB": -0.69}, "host_atoms_well_off_their_sites": 1, "over_the_lowest_form_eV": {"r²SCAN": 1.43}}, {"form": "K", "atoms_between_sites": ["Co"], "Co_atom_farthest_off_a_site": {"height_A": -0.12, "neighbours_A": {"N": [1.77, 1.86]}, "next_atom_beyond_those_A": 2.11, "Voronoi_volume_A3": 9.4, "from_the_nearest_Co_site_A": 1.89, "Bader_charge_e": 0.07, "moment_muB": 0.65}, "host_atoms_well_off_their_sites": 1, "over_the_lowest_form_eV": {"r²SCAN": 1.44}}], "main_hops": [{"hop": 1, "between_forms": ["H", "K"], "atoms_that_move_A": [["Co", 1.99], ["Co", 1.87], ["Co", 1.63]], "Co_at_the_top": {"height_A": -0.43, "neighbours_A": {"N": [1.88, 1.95]}, "next_atom_beyond_those_A": 2.2, "Voronoi_volume_A3": 9.9, "Bader_charge_e": 0.11, "moment_muB": 1.1}, "top_over_its_two_ends_eV": {"r²SCAN": [1.08, 0.39]}, "top_over_the_lowest_form_eV": {"r²SCAN": 1.83}}, {"hop": 2, "between_forms": ["K", "I"], "atoms_that_move_A": [["Co", 1.79]], "Co_at_the_top": {"height_A": -0.07, "neighbours_A": {"N": [1.88, 1.96, 2.0], "Co": [2.19, 2.28], "Ti": [2.24], "Si": [2.32, 2.41]}, "next_atom_beyond_those_A": 2.84, "Voronoi_volume_A3": 8.7, "Bader_charge_e": 0.44, "moment_muB": 1.14}, "top_over_its_two_ends_eV": {"r²SCAN": [0.5, 0.53]}, "top_over_the_lowest_form_eV": {"r²SCAN": 1.94}}, {"hop": 3, "between_forms": ["I", "J"], "atoms_that_move_A": [["Co", 2.36]], "Co_at_the_top": {"height_A": 0.23, "neighbours_A": {"N": [1.8, 1.88, 1.99], "Si": [2.09]}, "next_atom_beyond_those_A": 2.4, "Voronoi_volume_A3": 8.8, "Bader_charge_e": 0.08, "moment_muB": -0.73}, "top_over_its_two_ends_eV": {"r²SCAN": [0.71, 0.7]}, "top_over_the_lowest_form_eV": {"r²SCAN": 2.13}}, {"hop": 4, "between_forms": ["F", "H"], "atoms_that_move_A": [["Co", 2.79], ["Co", 2.12], ["Co", 1.81], ["Si", 1.12]], "Co_at_the_top": {"height_A": -0.34, "neighbours_A": {"N": [1.91, 1.92]}, "next_atom_beyond_those_A": 2.22, "Voronoi_volume_A3": 9.6, "Bader_charge_e": -0.02, "moment_muB": -0.37}, "top_over_its_two_ends_eV": {"r²SCAN": [1.44, 1.38]}, "top_over_the_lowest_form_eV": {"r²SCAN": 2.13}}], "lowest_route_along_[100]": {"hops_in_a_repeat": 9, "repeat_A": {"[100]": 4.38, "[010]": 13.15}, "highest_hop": 4, "migration_barrier_eV": {"r²SCAN": 2.13, "PBEsol": 2.45, "RPBE": 2.07}}, "lowest_route_along_[010]": {"hops_in_a_repeat": 9, "repeat_A": {"[100]": 4.38, "[010]": 13.15}, "highest_hop": 4, "migration_barrier_eV": {"r²SCAN": 2.13, "PBEsol": 2.45, "RPBE": 2.07}}}], "result": {"in the perfect crystal": {"migration_barrier_eV": {"r²SCAN": 1.4, "PBEsol": 1.29, "RPBE": 1.22}}, "along [100]": {"migration_barrier_eV": {"r²SCAN": 2.13, "PBEsol": 2.45, "RPBE": 2.07}}, "along [010]": {"migration_barrier_eV": {"r²SCAN": 2.13, "PBEsol": 2.45, "RPBE": 2.07}}, "segregation_energy_eV_negative_if_bound": {"r²SCAN": -4.44, "PBEsol": -4.88, "RPBE": -4.22}, "easiest_top_over_the_lowest_state_in_the_perfect_crystal_eV": {"r²SCAN": -2.31, "PBEsol": -2.43, "RPBE": -2.14}, "easiest_direction_less_the_perfect_crystal_eV": {"r²SCAN": 0.73, "PBEsol": 1.16, "RPBE": 0.85}, "agreement": "The methods agree on the sign. In r²SCAN, PBEsol and RPBE the migration barrier is higher along the interface. They span 0.43 eV, or 37% of the largest.", "with_the_segregation_energy_counted": {"about": "That difference plus the segregation energy is the change in the activation energy of the flux that this defect carries, while it's dilute and in equilibrium with the perfect crystal. A strongly bound one soon fills its sites, and then gains less. Another defect may carry more.", "easiest_direction_less_the_perfect_crystal_eV": {"r²SCAN": -3.71, "PBEsol": -3.72, "RPBE": -3.37}, "agreement": "The methods agree on the sign. In r²SCAN, PBEsol and RPBE that flux has a lower activation energy along the interface. They span 0.35 eV, or 9% of the largest."}, "log10_rates": {"about": "The common logarithm of (kT/h) exp(−E/kT), per second, with that migration barrier as E. The prefactor is assumed, and entropies and correlation are left out, so it may be off by a few powers of ten. It's for a defect that is already there.", "at_100_C": {"easiest direction": {"r²SCAN": -15.9, "PBEsol": -20.2, "RPBE": -15.1, "spread": 5.1}, "perfect crystal": {"r²SCAN": -6.0, "PBEsol": -4.5, "RPBE": -3.6, "spread": 2.4}}, "at_400_C": {"easiest direction": {"r²SCAN": -2.8, "PBEsol": -5.2, "RPBE": -2.4, "spread": 2.8}, "perfect crystal": {"r²SCAN": 2.7, "PBEsol": 3.5, "RPBE": 4.0, "spread": 1.3}}}}, "structures": {"of": "the Co interstitial, at the interface, relaxed in r²SCAN", "cell_A": [[8.7644, 0.0, 0.0], [-4.3822, 13.1466, 0.0], [0.7467, -0.1852, 22.2947]], "interface_at_z_A": 11.15, "symbols": "Si Si Si Si Si Si Si Si Si Si Si Si Ti Ti Ti Ti Ti Ti Ti Ti Ti Ti Ti Ti Ti Ti Ti N N N N N N N N N N N N N N N Co Co Co Co Co Co Co Co Co Co Co Co Si Si Si Si Si Si Si Si Si Si Si Si Si Si Si Si Si Si Si Si Si Si Si Si Si Si Si Si Si Si Si Si Si Si Si Si Si Si Si Si Si Si Si Si Si Si Si Si Si Si Si Si Si Si Si Si Si Si Si Si N N N N N N N N N N N N N N N Ti Ti Ti Ti Ti Ti Ti Ti Ti Ti Ti Ti Ti Ti Ti N N N N N N N N N N N N N N N Ti Ti Ti Ti Ti Ti Ti Ti Ti Ti Ti Ti Ti Ti Ti N N N N N N N N N N N N N N N Co Co Co Co Co Co Co Co Co Co Co Co Co Co Co Co Co Co Co Co Co Co Co Co Co Co Co Co Co Co Co Co Co Co Co Co Co Co Co Co Co Co Co Co Co Co Co Co Co Co Co Co Co Co Co Co Co Co Co Co Co", "lowest_form_A": [[-3.1, 11.27, 20.81], [1.3, 2.8, 20.68], [1.28, 7.08, 20.81], [0.89, 11.25, 20.68], [5.29, 2.73, 20.65], [5.33, 7.13, 20.63], [4.17, 0.26, 21.62], [4.19, 4.74, 21.66], [4.22, 9.08, 21.67], [8.55, 0.3, 20.89], [-0.21, 4.94, 20.76], [-0.11, 9.06, 21.65], [0.03, 7.05, 18.05], [7.4, 4.31, 18.06], [-1.31, 9.66, 18.14], [5.98, 6.96, 17.9], [4.49, 4.38, 17.97], [-2.78, 12.29, 18.07], [4.48, 9.56, 18.07], [3.06, 6.92, 18.03], [1.6, 4.38, 18.03], [0.09, 1.75, 17.89], [3.06, 12.15, 18.19], [1.58, 9.6, 18.06], [6.02, 1.68, 18.02], [0.12, 12.3, 17.92], [3.07, 1.72, 18.06], [-1.41, 7.95, 19.09], [5.95, 5.24, 18.94], [-2.85, 10.47, 19.24], [4.56, 7.7, 19.06], [3.01, 5.2, 19.04], [8.91, 0.1, 19.11], [3.03, 10.43, 19.18], [1.57, 7.88, 19.21], [0.08, 5.27, 19.01], [7.46, 2.6, 19.04], [5.96, -0.02, 18.96], [0.19, 10.66, 19.1], [4.57, 2.64, 19.04], [3.08, 0.03, 19.01], [1.53, 2.6, 18.97], [2.19, 0.26, 20.64], [2.17, 4.98, 20.78], [2.13, 9.24, 20.64], [6.23, 0.25, 20.74], [6.24, 5.01, 20.77], [-2.13, 9.06, 20.65], [-1.06, 11.27, 21.85], [3.29, 2.58, 21.79], [3.35, 7.0, 21.85], [3.39, 11.31, 21.54], [7.63, 2.66, 21.03], [-0.96, 6.96, 21.7], [-3.13, 12.87, 0.63], [1.24, 4.11, 0.63], [1.29, 8.5, 0.71], [1.33, 12.82, 0.61], [5.77, 4.08, 0.53], [5.7, 8.44, 0.67], [-1.68, 10.62, 1.57], [2.69, 1.85, 1.48], [2.7, 6.24, 1.55], [2.67, 10.68, 1.46], [7.03, 1.87, 1.28], [-1.68, 6.2, 1.45], [4.88, 11.46, 2.85], [0.48, 2.66, 2.8], [0.51, 7.06, 2.86], [0.51, 11.48, 2.86], [4.91, 2.67, 2.8], [4.91, 7.06, 2.86], [3.52, 0.49, 3.67], [3.53, 4.86, 3.66], [3.51, 9.28, 3.69], [7.88, 0.5, 3.64], [-0.86, 4.86, 3.64], [-0.86, 9.26, 3.7], [-3.06, 12.82, 5.04], [1.34, 4.04, 4.99], [1.35, 8.46, 5.04], [1.32, 12.82, 5.06], [5.72, 4.03, 5.0], [5.73, 8.45, 5.04], [-1.65, 10.65, 5.89], [2.72, 1.84, 5.84], [2.73, 6.25, 5.83], [2.69, 10.66, 5.88], [7.09, 1.84, 5.84], [-1.65, 6.25, 5.81], [4.9, 11.47, 7.22], [0.56, 2.68, 7.14], [0.59, 7.12, 7.21], [0.5, 11.45, 7.41], [4.92, 2.64, 7.24], [4.93, 7.07, 7.16], [3.56, 0.48, 8.1], [3.55, 4.82, 8.0], [3.46, 9.21, 8.07], [7.85, 0.44, 8.08], [-0.76, 4.84, 7.92], [-0.74, 9.29, 8.14], [-3.1, 12.86, 9.39], [1.42, 4.04, 9.37], [1.33, 8.15, 10.31], [1.27, 12.83, 10.15], [5.73, 4.02, 9.38], [5.72, 8.46, 9.31], [-1.98, 10.49, 10.38], [2.38, 1.88, 10.37], [2.81, 6.04, 10.22], [2.8, 10.34, 10.35], [7.15, 1.85, 10.21], [7.17, 6.0, 9.91], [7.37, 2.65, 11.79], [1.58, 13.03, 11.94], [5.89, 5.34, 12.09], [4.46, 2.69, 11.9], [3.03, 0.01, 12.07], [4.41, 7.94, 12.0], [3.01, 5.26, 11.84], [1.63, 2.46, 11.93], [8.91, -0.05, 12.02], [2.98, 10.51, 12.07], [1.51, 7.86, 12.07], [0.03, 5.16, 11.96], [0.16, 10.52, 12.0], [-1.38, 7.93, 12.04], [-2.74, 10.49, 11.99], [0.13, 3.46, 12.9], [7.43, 0.84, 12.96], [-1.34, 6.13, 13.05], [5.9, 3.63, 12.94], [4.51, 0.98, 12.88], [5.92, 8.81, 13.13], [4.45, 6.18, 13.08], [3.01, 3.51, 12.99], [1.57, 0.83, 13.11], [4.51, 11.42, 12.98], [3.04, 8.74, 13.03], [1.49, 6.08, 13.02], [1.54, 11.38, 13.14], [0.05, 8.81, 12.99], [-1.3, 11.45, 12.99], [7.41, 4.35, 14.27], [5.95, 1.76, 14.23], [5.94, 7.03, 14.34], [4.46, 4.39, 14.28], [3.06, 1.75, 14.28], [4.48, 9.65, 14.35], [2.98, 6.99, 14.32], [1.55, 4.34, 14.26], [0.09, 1.73, 14.28], [3.05, 12.26, 14.3], [1.55, 9.61, 14.36], [0.1, 6.98, 14.33], [0.11, 12.26, 14.34], [-1.35, 9.65, 14.36], [-2.81, 12.23, 14.33], [0.1, 5.21, 15.53], [7.4, 2.63, 15.45], [-1.34, 7.89, 15.54], [5.94, 5.27, 15.5], [4.5, 2.6, 15.49], [-2.81, 10.51, 15.58], [4.45, 7.87, 15.56], [3.01, 5.24, 15.5], [1.57, 2.62, 15.49], [8.86, -0.05, 15.55], [3.05, 10.5, 15.58], [1.56, 7.88, 15.56], [5.97, 0.0, 15.5], [0.1, 10.49, 15.57], [3.05, -0.0, 15.51], [-1.33, 6.12, 16.71], [5.96, 3.49, 16.68], [5.96, 8.77, 16.77], [4.47, 6.1, 16.72], [3.02, 3.49, 16.71], [4.49, 11.37, 16.82], [3.02, 8.73, 16.81], [1.55, 6.12, 16.74], [0.1, 3.5, 16.69], [7.42, 0.86, 16.69], [1.6, 11.38, 16.75], [0.1, 8.78, 16.8], [4.5, 0.9, 16.71], [-1.36, 11.39, 16.77], [1.59, 0.86, 16.73], [4.82, 10.55, 0.62], [0.28, 1.77, 0.3], [0.42, 6.2, 0.63], [0.46, 10.61, 0.63], [4.84, 1.88, 0.5], [4.83, 6.25, 0.67], [-0.82, 12.79, 1.55], [3.6, 4.0, 1.54], [3.58, 8.41, 1.59], [3.55, 12.78, 1.52], [-0.83, 3.96, 1.53], [-0.81, 8.38, 1.57], [1.35, 0.55, 2.79], [1.37, 4.9, 2.8], [1.37, 9.34, 2.83], [5.76, 0.56, 2.76], [5.77, 4.9, 2.77], [5.75, 9.31, 2.83], [-1.74, 11.5, 3.74], [2.64, 2.71, 3.68], [2.65, 7.12, 3.72], [2.65, 11.51, 3.72], [7.02, 2.71, 3.68], [-1.73, 7.11, 3.7], [4.84, 10.6, 5.01], [0.46, 1.8, 4.96], [0.48, 6.2, 4.97], [0.46, 10.61, 5.0], [4.86, 1.8, 4.97], [4.86, 6.19, 4.97], [-0.8, 12.76, 5.93], [3.59, 3.97, 5.86], [3.58, 8.41, 5.9], [3.56, 12.76, 5.91], [-0.8, 3.98, 5.83], [-0.78, 8.42, 5.91], [1.41, 0.52, 7.16], [1.44, 4.9, 7.12], [1.4, 9.36, 7.15], [5.78, 0.53, 7.18], [5.82, 4.89, 7.12], [5.82, 9.32, 7.15], [-1.7, 11.46, 8.17], [2.71, 2.7, 8.07], [2.69, 7.09, 8.05], [2.51, 11.53, 8.41], [7.07, 2.76, 8.08], [-1.66, 7.11, 7.96], [4.79, 10.56, 9.22], [0.44, 1.85, 9.17], [0.61, 6.15, 9.24], [0.37, 10.51, 10.0], [4.89, 1.8, 9.43], [4.9, 6.11, 9.18], [-1.06, 12.86, 10.29], [3.63, 3.84, 10.41], [3.66, 8.17, 10.21], [3.68, 12.86, 10.37], [-0.61, 4.06, 10.37], [-2.86, 7.1, 11.26], [-0.96, 8.25, 10.2]], "top_of_the_easiest_route_A": [[-3.1, 11.27, 20.81], [1.3, 2.8, 20.68], [1.28, 7.08, 20.81], [0.89, 11.25, 20.68], [5.29, 2.73, 20.65], [5.33, 7.13, 20.63], [4.17, 0.26, 21.62], [4.19, 4.74, 21.66], [4.22, 9.08, 21.67], [8.55, 0.3, 20.89], [-0.21, 4.94, 20.76], [-0.11, 9.06, 21.65], [0.03, 7.05, 18.05], [7.4, 4.31, 18.06], [-1.31, 9.66, 18.14], [5.98, 6.96, 17.9], [4.49, 4.38, 17.97], [-2.78, 12.29, 18.07], [4.48, 9.56, 18.07], [3.06, 6.92, 18.03], [1.6, 4.38, 18.03], [0.09, 1.75, 17.89], [3.06, 12.15, 18.19], [1.58, 9.6, 18.06], [6.02, 1.68, 18.02], [0.12, 12.3, 17.92], [3.07, 1.72, 18.06], [-1.41, 7.95, 19.09], [5.95, 5.24, 18.94], [-2.85, 10.47, 19.24], [4.56, 7.7, 19.06], [3.01, 5.2, 19.04], [8.91, 0.1, 19.11], [3.03, 10.43, 19.18], [1.57, 7.88, 19.21], [0.08, 5.27, 19.01], [7.46, 2.6, 19.04], [5.96, -0.02, 18.96], [0.19, 10.66, 19.1], [4.57, 2.64, 19.04], [3.08, 0.03, 19.01], [1.53, 2.6, 18.97], [2.19, 0.26, 20.64], [2.17, 4.98, 20.78], [2.13, 9.24, 20.64], [6.23, 0.25, 20.74], [6.24, 5.01, 20.77], [-2.13, 9.06, 20.65], [-1.06, 11.27, 21.85], [3.29, 2.58, 21.79], [3.35, 7.0, 21.85], [3.39, 11.31, 21.54], [7.63, 2.66, 21.03], [-0.96, 6.96, 21.7], [-3.13, 12.88, 0.63], [1.24, 4.11, 0.63], [1.29, 8.5, 0.71], [1.33, 12.83, 0.6], [5.77, 4.09, 0.53], [5.7, 8.44, 0.66], [-1.67, 10.62, 1.56], [2.7, 1.85, 1.47], [2.7, 6.25, 1.55], [2.68, 10.68, 1.46], [7.03, 1.88, 1.26], [-1.68, 6.22, 1.45], [4.88, 11.47, 2.84], [0.49, 2.67, 2.78], [0.52, 7.08, 2.85], [0.52, 11.48, 2.85], [4.92, 2.68, 2.78], [4.92, 7.07, 2.85], [3.52, 0.51, 3.65], [3.54, 4.88, 3.64], [3.52, 9.3, 3.69], [7.89, 0.52, 3.62], [-0.85, 4.88, 3.64], [-0.85, 9.27, 3.7], [-3.04, 12.84, 5.02], [1.34, 4.06, 4.98], [1.35, 8.47, 5.04], [1.34, 12.83, 5.02], [5.74, 4.05, 4.98], [5.75, 8.47, 5.04], [-1.63, 10.66, 5.88], [2.73, 1.86, 5.8], [2.74, 6.27, 5.81], [2.72, 10.68, 5.88], [7.11, 1.89, 5.81], [-1.63, 6.27, 5.83], [4.93, 11.48, 7.19], [0.56, 2.73, 7.13], [0.59, 7.14, 7.2], [0.56, 11.5, 7.33], [4.91, 2.64, 7.16], [4.99, 7.12, 7.14], [3.57, 0.49, 8.06], [3.51, 4.84, 7.93], [3.53, 9.21, 8.05], [7.88, 0.5, 8.04], [-0.82, 4.96, 8.06], [-0.73, 9.3, 8.2], [-3.08, 12.93, 9.33], [1.43, 4.06, 9.35], [1.42, 8.2, 10.26], [1.3, 12.88, 10.18], [5.59, 3.93, 9.21], [5.96, 8.41, 9.49], [-2.12, 10.84, 10.42], [2.38, 1.91, 10.36], [2.86, 6.07, 10.22], [2.86, 10.41, 10.29], [7.16, 1.89, 10.2], [6.24, 5.62, 10.59], [7.34, 2.65, 11.81], [1.54, 13.01, 11.97], [5.88, 5.26, 12.19], [4.46, 2.69, 11.92], [3.01, -0.03, 12.08], [4.46, 7.9, 12.0], [3.03, 5.26, 11.83], [1.61, 2.46, 11.93], [8.87, -0.06, 12.01], [2.96, 10.52, 12.04], [1.51, 7.87, 12.04], [0.05, 5.21, 11.92], [0.1, 10.43, 12.06], [-1.34, 7.89, 12.04], [-2.8, 10.55, 12.04], [0.11, 3.49, 12.87], [7.41, 0.82, 12.95], [-1.33, 6.18, 13.06], [5.9, 3.48, 13.06], [4.48, 0.94, 12.89], [5.92, 8.76, 13.06], [4.45, 6.22, 13.09], [3.01, 3.51, 12.99], [1.55, 0.82, 13.08], [4.47, 11.42, 13.02], [3.03, 8.75, 12.97], [1.51, 6.09, 13.0], [1.48, 11.33, 13.1], [0.11, 8.77, 13.19], [-1.34, 11.42, 13.1], [7.42, 4.34, 14.27], [5.94, 1.72, 14.24], [5.94, 7.03, 14.33], [4.45, 4.37, 14.3], [3.04, 1.74, 14.29], [4.47, 9.63, 14.33], [2.99, 7.0, 14.31], [1.54, 4.34, 14.24], [0.08, 1.72, 14.27], [3.02, 12.25, 14.31], [1.57, 9.61, 14.38], [0.11, 6.97, 14.35], [0.1, 12.24, 14.35], [-1.37, 9.63, 14.37], [-2.84, 12.23, 14.35], [0.09, 5.21, 15.52], [7.41, 2.62, 15.46], [-1.37, 7.89, 15.55], [5.94, 5.26, 15.5], [4.49, 2.61, 15.5], [-2.8, 10.49, 15.58], [4.45, 7.88, 15.54], [3.01, 5.23, 15.49], [1.55, 2.61, 15.48], [8.86, -0.06, 15.57], [3.03, 10.48, 15.58], [1.57, 7.85, 15.57], [5.96, 0.02, 15.48], [0.08, 10.49, 15.6], [3.03, -0.0, 15.52], [-1.33, 6.12, 16.72], [5.96, 3.49, 16.68], [5.95, 8.77, 16.77], [4.47, 6.1, 16.71], [3.02, 3.49, 16.71], [4.48, 11.36, 16.82], [3.02, 8.73, 16.81], [1.55, 6.12, 16.75], [0.1, 3.5, 16.69], [7.42, 0.86, 16.7], [1.61, 11.38, 16.76], [0.1, 8.77, 16.81], [4.5, 0.9, 16.72], [-1.37, 11.39, 16.78], [1.58, 0.86, 16.73], [4.82, 10.55, 0.62], [0.29, 1.77, 0.29], [0.42, 6.21, 0.62], [0.47, 10.62, 0.62], [4.84, 1.88, 0.49], [4.84, 6.25, 0.66], [-0.81, 12.79, 1.54], [3.6, 4.01, 1.53], [3.58, 8.42, 1.59], [3.55, 12.79, 1.51], [-0.83, 3.97, 1.52], [-0.81, 8.39, 1.56], [1.36, 0.56, 2.77], [1.37, 4.92, 2.79], [1.38, 9.34, 2.83], [5.76, 0.57, 2.74], [5.78, 4.91, 2.76], [5.76, 9.32, 2.83], [-1.73, 11.51, 3.73], [2.64, 2.73, 3.66], [2.66, 7.13, 3.71], [2.66, 11.52, 3.7], [7.03, 2.73, 3.66], [-1.72, 7.12, 3.7], [4.86, 10.6, 5.0], [0.47, 1.83, 4.94], [0.48, 6.22, 4.97], [0.48, 10.62, 5.0], [4.87, 1.82, 4.93], [4.88, 6.21, 4.96], [-0.78, 12.79, 5.89], [3.59, 3.99, 5.82], [3.6, 8.43, 5.89], [3.58, 12.79, 5.89], [-0.79, 4.03, 5.86], [-0.78, 8.43, 5.91], [1.42, 0.57, 7.12], [1.44, 4.93, 7.09], [1.44, 9.36, 7.16], [5.81, 0.56, 7.11], [5.81, 4.91, 7.09], [5.88, 9.33, 7.18], [-1.69, 11.51, 8.1], [2.72, 2.72, 8.04], [2.71, 7.13, 8.01], [2.66, 11.56, 8.19], [7.09, 2.79, 8.05], [-1.62, 7.14, 8.02], [4.84, 10.54, 9.19], [0.45, 1.91, 9.16], [0.75, 6.18, 9.21], [0.65, 10.65, 9.48], [4.88, 1.78, 9.37], [4.8, 6.12, 9.1], [-1.05, 12.89, 10.26], [3.62, 3.83, 10.4], [3.8, 8.17, 10.2], [3.7, 12.86, 10.3], [-0.64, 4.21, 10.31], [-0.68, 9.2, 10.81], [7.82, 6.95, 10.48]]}, "notes_on_the_results": {"doubts": ["For the Co interstitial, at the interface: its route along [100] passes a form with an atom on another element's site, and such routes weren't sought systematically.", "For the Co interstitial, at the interface: its route along [010] passes a form with an atom on another element's site, and such routes weren't sought systematically.", "For the Co interstitial, at the interface: in r²SCAN, the cell without the defect is magnetic, which may be an artefact.", "For the Co interstitial, at the interface: the final single point at its lowest form is magnetic, which lowers it by 0.62 eV in r²SCAN, and it wasn't relaxed in that state.", "For the Co interstitial, at the interface: the final single point at its highest point along [100] is magnetic, which lowers it by 0.87 eV in r²SCAN, and it wasn't relaxed in that state.", "For the Co interstitial, at the interface: its highest hop along [100] moves 4 atoms at once, by 7.8 Å in all, in a cell only 8.8 Å wide, so its barrier may depend on that width.", "For the Co interstitial, at the interface: the final single point at its highest point along [010] is magnetic, which lowers it by 0.87 eV in r²SCAN, and it wasn't relaxed in that state.", "For the Co interstitial, at the interface: its highest hop along [010] moves 4 atoms at once, by 7.8 Å in all, in a cell only 8.8 Å wide, so its barrier may depend on that width.", "For the Co interstitial, in the perfect crystal: the final single point at its lowest form is magnetic, which lowers it by 0.38 eV in r²SCAN, 0.07 eV in PBEsol and 0.11 eV in RPBE, and it wasn't relaxed in that state.", "For the Co interstitial, in the perfect crystal: the final single point at its highest point in any direction is magnetic, which lowers it by 0.29 eV in r²SCAN and 0.08 eV in RPBE, and it wasn't relaxed in that state.", "r²SCAN gives CoSi moments here that are probably that functional's error, and which have moved its values at such interfaces by up to about 30%. So the other methods are the better guide.", "In the perfect crystal's larger cell, r²SCAN's final single point has forces of up to 0.58 eV/Å, so that form may lie somewhat lower."]}, "run_times": ["search for forms and paths on the learned potential PET-OMAT (250 atoms): 6,602 s on 16 vCPUs (AMD EPYC).", "r²SCAN relaxations of forms, paths and saddles in the DFT code, 29 runs (250 atoms): 208 to 6,349 s each on 16 vCPUs (AMD EPYC, AMD EPYC 9755, Intel Xeon).", "search for forms and paths on the learned potential PET-OMAT, 14 runs (129 to 250 atoms): 3 to 3,587 s each on 8 vCPUs (AMD EPYC, Intel Xeon).", "r²SCAN single point, with a search for lower electronic states, in the DFT code, 21 runs (129 to 433 atoms): 50 to 752 s each on one H100.", "PBEsol stresses of the perfect crystal, for its lattice, in the DFT code (8 atoms): 11 s on 16 vCPUs (AMD EPYC).", "PBEsol single point, with a search for lower electronic states, in the DFT code, 4 runs (249 to 250 atoms): 37 to 60 s each on one H100.", "RPBE stresses of the perfect crystal, for its lattice, in the DFT code (8 atoms): 11 s on 16 vCPUs (AMD EPYC).", "RPBE single point, with a search for lower electronic states, in the DFT code, 3 runs (250 atoms): 125 to 203 s each on one H100.", "r²SCAN single point, with a search for lower electronic states, in the DFT code, 2 runs (128 to 249 atoms): 32 to 430 s each on one H200.", "RPBE single point, with a search for lower electronic states, in the DFT code, 4 runs (128 to 249 atoms): 22 to 133 s each on one H200.", "r²SCAN relaxations of forms, paths and saddles in the DFT code, 7 runs (129 atoms): 133 to 807 s each on 8 vCPUs (AMD EPYC, Intel Xeon).", "PBEsol single point, with a search for lower electronic states, in the DFT code, 3 runs (128 to 129 atoms): 23 to 28 s each on one H200.", "r²SCAN relaxation (129 atoms): 165 s on 8 vCPUs (AMD EPYC).", "r²SCAN relaxation (433 atoms): 21 s on one H100."]}